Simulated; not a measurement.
{"property": "local vibrational modes of a defect", "host": "wurtzite AlN", "formula": "AlN", "defect": "C on a site of N paired with Ca on a site of Al", "symbol": "C_N–Ca_Al", "charge": "+4", "space_group_of_the_host": "P6_3mc", "series": ["Local modes of C on a site of N paired with another defect, in wurtzite AlN", "Local modes of C_N–Ca_Al in wurtzite AlN, by charge", "Local modes of C_N–Ca_Al(+4) across hosts"], "method": "Every value is calculated by DFT, and not measured, in the plane-wave PAW program VASP 6.6.1, and is in the meta-GGA r²SCAN unless it's under another method's name. The cell has 72 sites, on the lattice of r²SCAN in our DFT code, with one mean-value k-point, a cutoff of 500 eV and the PAW files Al, C_GW_new, Ca_sv_GW and N_GW_new. Its charge has a uniform background, and its forces no correction for that. Each run began with a rough one in PBEsol, from neutral atoms, whose mismatch in charge can set off a BRMIX warning there. The form and spin that it starts from were the lowest at this charge in HSE06, in a search of many sites, shapes and spins in our DFT code, on an earlier build, in which this charge is stable for some Fermi levels. That leaves out states whose carrier spreads into the host's bands. Such a search misses a lower form in about 4% of cases. r²SCAN relaxed that start, and moved the light atom (C#1) by ±0.02 Å along three axes. The other force constants began as the perfect supercell's in r²SCAN, with guessed springs for new bonds. Those that a local mode needs were then calculated, by further moves along it, until at least 95% of it lay along calculated moves. That analysis is by our own code. To compare methods, the screened hybrid HSE06 and the GGAs PBEsol and RPBE were each set to relax the defect in that cell, and to move it there along the highest of those modes, up to three (only the highest of a degenerate set), allowing for a small change in their shape. All keep that one lattice. Each method's own would change its values. There is no dispersion term, spin–orbit coupling, temperature or zero-point expansion of the lattice.", "lab_check": "For modes of heavier atoms, r²SCAN passed a check against 45 measured lines in semiconductors, with none in an oxide. It found no mode for one. Its harmonic values of the rest were 2.0% off on average and 9% at worst, and its changes between defects in one host were 8% off, with the right sign in 269 of the 270 that were over 3%. HSE06 was about 2% off, and PBEsol and RPBE 3 to 4% too low. Over both H and heavier atoms, 45 isotope shifts were 4.6% off. Most of the measured lines were read in abstracts, reviews and tables, and no mode in a gap of the host's bands was among them.", "known_error": "In 95 defects in oxides, nitrides and other crystals with wide gaps, a cell of about twice this size changed local modes by 0.5% on average and 2.6% at most, but for one that relaxed otherwise. A 2×2×2 k-mesh changed those of about 120 defects by 0.2% on average and 3% at most. Harder PAW files at 950 eV changed 115 defects' modes by 0.5% on average and 7% at most. Moving every atom changed three defects' by at most 0.2%. A mode near a band's edge can count as local in one cell and not in another, and one can be missed if it's weakly localised, above all in a gap, or if it lies mostly on a displaced neighbour. Under 1,000 cm⁻¹ HSE06's values, which come from its forces, are now and then rough. ", "definitions": "A local mode here lies outside the perfect crystal's phonon bands (over 1% above their top, or in a gap and 2.5% clear of them), and has at least 30% of its kinetic energy on the light atoms and their neighbours. The defect's other atoms may have modes of their own, which are given apart, and only where they were calculated and lie over 2% above the bands. The point group is that of the atoms within about 3 Å of the defect, to 0.05 Å. Modes that it makes degenerate are given as one, at their mean, since the cell's shape and its k-points can split them, and can lower the point group too. Wavenumbers are harmonic unless they're called anharmonic, and are for each element's commonest isotope. Whether a mode shows in infrared absorption or Raman scattering isn't calculated. A light atom's force constants and own wavenumbers are with every other atom held, along its three principal axes, and aren't lines of a spectrum. Its quartiles are those of the wavenumbers among which its kinetic energy along that axis is shared once all atoms move. Inside the host's bands these are rough, since they rest mostly on the perfect crystal's force constants, and are no sharp lines. A small v is a vacancy.", "structure_in_r²SCAN": {"shape": "One C lies 0.32 Å from a 4-fold site of N, with 1 N at 1.17 Å and 2 Al at 1.94 to 2.36 Å. One Ca lies 0.82 Å from a 4-fold site of Al, with 5 N at 2.16 to 2.95 Å and 1 C at 2.73 Å. A 4-fold site of N is empty, 3.33 Å from the C and 1.32 Å from the Ca. Those two atoms are 2.73 Å apart. Of the host's other atoms, these have drawn together: Al–N from 3.08 to 2.13 Å. Of the host's other atoms, these have drawn apart: Al–N from 1.89 to 3.10 Å.", "point_group": "C1", "atoms_Å": {"C#1": "0.000 0.000 0.000", "N#2": "0.912 0.548 -0.488", "Al#3": "-1.608 -0.863 0.650", "Al#4": "0.237 2.281 0.570", "Al#5": "3.331 0.200 -2.764", "Al#6": "5.440 -0.962 0.715"}, "largest_force_left_eV/Å": 0.005}, "electrons_in_r²SCAN": {"net_spin_μB": 0, "least_gap_within_one_spin_at_the_k_point_eV": 2.8, "energies_of_other_net_spins_above_it_unrelaxed_eV": {"2 μB": 2.88}}, "top_of_the_host's_phonon_bands_in_r²SCAN": "898 cm⁻¹, from the force constants of a perfect cell of 160 sites. Those lack the long-range field of the longest longitudinal optical waves, which may lie higher, or in a gap. Without that field a gap among the optical bands can also close, and a mode in it then isn't listed.", "local_modes": [{"r²SCAN_wavenumber_cm⁻¹": 2155, "degeneracy": 1, "lies": "140% above the host's phonon bands", "motion": "It mainly stretches N#2–C#1.", "shares_of_its_kinetic_energy": {"C#1": 0.58, "N#2": 0.42}, "moves_for_a_longest_of_1": {"C#1": "-0.79 -0.46 0.41", "N#2": "0.62 0.37 -0.33"}, "changes_of_bonds_with_those_moves": {"C#1–N#2": 1.79, "C#1–Al#3": -1.03, "C#1–Al#4": 0.44}, "direction_of_C#1's_move": "66° from the c axis", "isotopes_in_r²SCAN": [{"change": "¹³C in place of ¹²C at C#1", "wavenumber_cm⁻¹": 2107, "shift_cm⁻¹": -48.4}, {"change": "¹⁵N in place of ¹⁴N at N#2", "wavenumber_cm⁻¹": 2125, "shift_cm⁻¹": -30.4}], "by_method_cm⁻¹": {"r²SCAN": 2155, "HSE06": 2233, "PBEsol": 2076, "RPBE": 2078}, "methods'_range_as_%_of_their_mean": 7.3}], "light_atoms_in_r²SCAN": [{"atom": "C#1", "neighbours_Å": {"N#2": 1.17, "Al#3": 1.937, "Al#4": 2.363}, "principal_axes": [{"axis": "-0.79 -0.46 0.41", "force_constant_eV/Å²": 121.0, "own_wavenumber_cm⁻¹": 1656, "quartiles_cm⁻¹": [400, 2160, 2160]}, {"axis": "-0.14 0.78 0.61", "force_constant_eV/Å²": 4.68, "own_wavenumber_cm⁻¹": 326, "quartiles_cm⁻¹": [250, 320, 360]}, {"axis": "-0.60 0.43 -0.68", "force_constant_eV/Å²": 4.3, "own_wavenumber_cm⁻¹": 312, "quartiles_cm⁻¹": [260, 310, 340]}]}], "bonds_by_method_Å": {"C#1–N#2": {"r²SCAN": 1.17, "HSE06": 1.164, "PBEsol": 1.182, "RPBE": 1.183}}, "host_crystal": {"primitive_cell_Å": ["3.1071 0.0000 0.0000", "-1.5536 2.6908 0.0000", "0.0000 0.0000 4.9789"], "supercell_matrices": {"72 sites": [[-3, -1, -1], [3, 1, -1], [0, -3, 1]]}}, "run_times": ["r²SCAN relaxation, force constants and local modes, in VASP, in the small cell (72 atoms): 923 s on 16 vCPUs (AMD EPYC).", "HSE06 relaxation and displacements, in VASP, in the small cell (72 atoms): 897 s on 16 vCPUs (Intel Xeon).", "PBEsol relaxation and displacements, in VASP, in the small cell (72 atoms): 136 s on 16 vCPUs (AMD EPYC).", "RPBE relaxation and displacements, in VASP, in the small cell (72 atoms): 146 s on 16 vCPUs (AMD EPYC).", "r²SCAN single point at another spin, in VASP, in the small cell (72 atoms): 167 s on 16 vCPUs (AMD EPYC)."]}